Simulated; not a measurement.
{"property": "cleavage with guests", "host": "TaN", "host_structure": "WC-type", "plane": "(1 0 -1 0)", "guest": "V on Ta sites", "coverage": "2.95 per nm², which is 1 in 4 of the plane's own cells", "series": ["The cleavage of WC-type TaN on (1 0 -1 0), with guests on Ta sites, 1 in 4 cells", "The cleavage of WC-type TaN on (1 0 -1 0), with V on Ta sites"], "definition": "The guests lie in an ordered sheet at the cut. The work of separation is the energy to part the crystal at a cut, per unit area, and so is the sum of the two new faces' energies. The rigid one moves the two sides apart with no atom relaxed, and the traction is its slope with the opening. The relaxed work's change for each guest is the guest's energy on the new face less that in the crystal, which is the segregation energy in Rice and Wang's theory of embrittlement. A negative one weakens the crystal. The number of guests is fixed, as in a fast fracture, and every cell is neutral. The relaxed work takes them from their lowest form in the crystal to their lowest on a face, and the rigid one parts the crystal as it has relaxed around them. The rigid values are those of one cut. The cut one layer further along, or one that leaves the guests on the other half, can be weaker. Other defects of the same atoms in the crystal, such as an interstitial guest beside a vacancy, weren't searched, and may be lower. The z axis is the plane's normal, so a slab's upper face is (1 0 -1 0).", "method": "r²SCAN in VASP 6.6.1 (a patched build), on 40 sites that are 12.7 Å thick, in a cell of 5.87 × 6.47 Å at 63°, with about 12.5 Å of vacuum once they're apart. The learned potential PET-MAD ranked the plane's cuts, of which r²SCAN's lowest was taken, and searched the clean faces for a reconstruction in this cell. It then relaxed the guest from the faces' outermost Ta sites, and from each sort of Ta site in the crystal, in 34 relaxations. r²SCAN relaxed the lowest forms, and every value and structure here is DFT's. In the crystal the plane's lattice and the cell's lean were held, and its height relaxed on the coarser mesh, so the traction at no opening isn't quite zero. The guest started from 6 and 2 μB, which VASP spreads over all its valence electrons, so that its d shell gets under half. In the guest's relaxations, the host's own atoms were given moments only on a face whose clean form has some. Proposed forms in which a layer peels off were left out, since in a metastable crystal they begin another phase. So were clean faces on which the search's heat or hard shakes had put an atom on another element's site, or sunk one metal below another, which takes diffusion. The slab's middle, with 8 of its atoms, was held as in the crystal. The rest was relaxed on 16 k-points, and the energy is on 48 k-points, with Methfessel–Paxton smearing of 0.2 eV and, where its faces differ, a dipole correction. A relaxation had that only if the slab has a gap and its two vacuum levels differ by over 1 eV. The closed cell has the same points in the plane, and its cut was opened by lengthening its third vector, with fewer points along that as it opens, which can move the curve's tail by up to 3% of the work. All values are from plane waves to 600 eV and the PAW datasets Ta_sv_GW, N_GW_new and V_sv_GW. Stresses were corrected for the basis's Pulay stress. Moments, parallel on each face, were tried on any d elements among the atoms that lose bonds, and then also on any C or N that loses about three or more. A magnetic state is given if it's over 4 meV lower, so where moments are just setting in, a traction can be too high by a few per cent of the peak. PBEsol, RPBE and r²SCAN+rVV10 repeated the key energies, and the traction at r²SCAN's peak, as single points on its structures, strained to their own lattices, but for r²SCAN+rVV10, which is on r²SCAN's. The other functionals had the starting moments of r²SCAN's magnetic states, and tried no others. Bader's charges are from critic2. Neighbours are listed out to 2.72 Å, or to 1.22 times the nearest one's distance if that is more, and gaps are those on the k-mesh. There is no spin–orbit coupling, zero-point motion or temperature.", "known_errors": "Values of this sort haven't been checked against measurements. In a few tests, a finer k-mesh, a thicker slab or single points in a second code, our DFT code, moved a guest's change in the relaxed work by about 0.01 eV, or under 1% of its cell's work. A harder search of 9 random cases moved none by over 0.01 eV. Those forms are included, but a face, or a guest on a site, may have a lower one too. The changes in the rigid work and the traction depend far more on the guest's form, and on how it lies to the cut: with N in AlN, two equally low forms give the first as 0.0 and −1.0 eV. ", "doubts": ["Some of these results are doubtful; see the notes after them."], "change_in_the_relaxed_work_eV_per_guest": {"r2SCAN": 0.26, "PBEsol": 0.2, "RPBE": 0.28, "r2SCAN+rVV10": 0.23}, "agreement_on_that_change": "The methods agree on the sign. They span 0.08 eV, or 33% of their mean size.", "change_in_the_relaxed_work_percent": {"r2SCAN": 2.9, "PBEsol": 2.3, "RPBE": 4.5, "r2SCAN+rVV10": 2.2}, "change_in_the_rigid_work_eV_per_guest": {"r2SCAN": null, "PBEsol": -0.44, "RPBE": -0.71, "r2SCAN+rVV10": null}, "change_in_the_peak_traction_percent": {"r2SCAN": -6.4, "PBEsol": -5.5, "RPBE": -6.6, "r2SCAN+rVV10": -6.2}, "agreement_on_the_traction's_change": "The methods agree on the sign. They span 1.1 percentage points, or 18% of their mean size.", "relaxed_work_of_separation_J_per_m2": {"with_guests": {"r2SCAN": 4.29, "PBEsol": 4.29, "RPBE": 3.05, "r2SCAN+rVV10": 5.04}, "clean": {"r2SCAN": 4.17, "PBEsol": 4.2, "RPBE": 2.92, "r2SCAN+rVV10": 4.94}}, "peak_traction_GPa": {"with_guests": {"r2SCAN": 58.9, "PBEsol": 59.5, "RPBE": 51.7, "r2SCAN+rVV10": 60.9}, "clean": {"r2SCAN": 62.9, "PBEsol": 63.0, "RPBE": 55.3, "r2SCAN+rVV10": 65.0}}, "cut": {"bonds_broken_in_the_cell": "8 Ta–N of 2.23 Å", "outermost_atoms": "4 N on the upper face and 4 Ta on the lower", "gap_between_its_atomic_planes_ang": 1.7}, "perfect_crystal_r2SCAN": {"space_group": "P-6m2 (187)", "conventional_cell_to_which_the_indices_refer": {"a_ang": 2.936, "c_ang": 2.885, "gamma": 120.0}, "atoms": [{"element": "Ta", "neighbours_ang": "6 N at 2.226", "bader_charge_e": 1.64}, {"element": "N", "neighbours_ang": "6 Ta at 2.226", "bader_charge_e": -1.64}]}, "guest_in_the_crystal_r2SCAN": {"distance_from_the_cut's_middle_ang": 0.84, "neighbours_ang": "2 N at 2.196, 4 N at 2.213", "bader_charge_e": 1.25, "expansion_along_the_normal_ang": -0.05, "starts_on_the_coarser_mesh": [{"start": "one of the search's, from 6 μB on the guest", "ended": "as the one given"}, {"start": "one of the search's, from 2 μB on the guest", "energy_eV": 0.0}], "structure": {"cell_ang": [[0.0, -5.872, 0.0], [5.769, -2.936, 0.0], [0.0, -1.468, 12.658]], "atoms_ang": ["N -1.429 0.001 1.678", "Ta 0.000 -2.933 3.346", "N -1.439 -1.468 4.206", "Ta 0.000 -4.404 5.901", "N -1.441 -2.936 6.749", "Ta 0.000 -5.871 8.445", "N -1.439 -4.404 9.292", "Ta 0.000 -7.352 10.994", "N -1.442 -5.872 11.829", "Ta 2.858 -1.468 0.844", "N 1.429 0.001 1.678", "Ta 2.885 -2.936 3.366", "N 1.439 -1.468 4.206", "Ta 2.884 -4.404 5.903", "N 1.441 -2.936 6.749", "Ta 2.884 -5.872 8.443", "N 1.439 -4.404 9.292", "Ta 2.885 -7.340 10.980", "N 1.442 -5.872 11.829", "Ta 5.769 -1.468 0.858", "N 4.340 -0.001 1.678", "Ta 5.769 -2.939 3.346", "N 4.333 -1.468 4.209", "Ta 5.769 -4.404 5.899", "N 4.328 -2.936 6.749", "Ta 5.769 -5.872 8.444", "N 4.330 -4.404 9.292", "Ta 5.769 -7.327 10.994", "N 4.346 -5.872 11.827", "Ta 8.680 -1.468 0.844", "N 7.199 -0.001 1.678", "Ta 8.654 -2.936 3.366", "N 7.206 -1.468 4.209", "Ta 8.655 -4.404 5.903", "N 7.210 -2.936 6.749", "Ta 8.654 -5.872 8.443", "N 7.208 -4.404 9.292", "Ta 8.654 -7.340 10.980", "N 7.192 -5.872 11.827", "V 0.000 -1.468 0.842"]}}, "guest_on_a_face_r2SCAN": {"face": "lower", "height_over_the_host's_outermost_atom_ang": -0.41, "neighbours_ang": "4 N at 2.083", "bader_charge_e": 1.34, "moment_muB": 0.86, "work_function_eV": {"upper_face": 5.45, "lower_face": 3.91}, "moment_muB_per_cell": 0.69, "starts_on_the_coarser_mesh": [{"start": "one of the search's, from 6 μB on the guest", "ended": "as the one given"}, {"start": "one of the search's, from 2 μB on the guest", "energy_eV": 0.0}], "structure": {"cell_ang": [[0.0, -5.872, 0.0], [5.769, -2.936, 0.0], [0.0, 0.0, 23.5]], "atoms_ang": ["N 0.015 -0.007 6.083", "Ta -0.002 -2.939 8.763", "N -1.450 -1.468 9.659", "Ta 0.000 -4.404 11.335", "N -1.442 -2.936 12.183", "Ta 0.000 -5.872 13.888", "N -1.442 -4.404 14.727", "Ta 0.000 -7.340 16.487", "N -1.442 -5.872 17.087", "Ta 4.284 -1.468 6.453", "N 2.870 -0.007 6.083", "Ta 2.887 -2.939 8.763", "N 1.442 -1.468 9.626", "Ta 2.885 -4.404 11.335", "N 1.442 -2.936 12.183", "Ta 2.885 -5.872 13.888", "N 1.442 -4.404 14.727", "Ta 2.885 -7.340 16.487", "N 1.442 -5.872 17.087", "Ta 7.212 -1.468 6.455", "N 5.784 0.006 6.083", "Ta 5.767 -2.934 8.763", "N 4.335 -1.468 9.659", "Ta 5.769 -4.404 11.335", "N 4.327 -2.936 12.183", "Ta 5.769 -5.872 13.888", "N 4.327 -4.404 14.727", "Ta 5.769 -7.340 16.487", "N 4.327 -5.872 17.087", "Ta 10.139 -1.468 6.453", "N 8.639 0.006 6.083", "Ta 8.656 -2.934 8.763", "N 7.212 -1.468 9.660", "Ta 8.654 -4.404 11.335", "N 7.212 -2.936 12.183", "Ta 8.654 -5.872 13.888", "N 7.212 -4.404 14.728", "Ta 8.654 -7.340 16.487", "N 7.212 -5.872 17.087", "V 1.442 -1.468 6.490"]}}, "clean_slab_r2SCAN": {"work_function_eV": {"upper_face": 5.45, "lower_face": 3.86}, "largest_move_from_the_crystal's_sites_ang": 1.84}, "rigid_opening_with_guests_r2SCAN": {"columns": ["opening_ang", "energy_J_per_m2", "traction_GPa", "largest_moment_muB"], "rows": ["0 | 0.0 | -0.04 | –", "0.25 | 0.677 | 46.5 | –", "0.45 | 1.749 | 58.2 | –", "0.52 | 2.159 | 58.9 | –", "0.65 | 2.912 | 56.7 | 0.56", "0.9 | 4.131 | 41.8 | 1.53", "1.4 | 5.563 | 12.9 | 1.87", "2.2 | 6.126 | 4.04 | 1.94", "apart | 6.519 | – | 1.89"]}, "rigid_opening_clean_r2SCAN": {"columns": ["opening_ang", "energy_J_per_m2", "traction_GPa", "largest_moment_muB"], "rows": ["0 | 0.0 | 0.01 | –", "0.25 | 0.727 | 50.0 | –", "0.45 | 1.879 | 62.3 | –", "0.51 | 2.256 | 62.9 | –", "0.65 | 3.128 | 60.9 | –", "0.9 | 4.535 | 50.7 | –", "1.4 | 6.119 | 12.6 | 0.72", "2.2 | 6.695 | 3.99 | 0.78", "apart | 6.938 | – | 0.2"]}, "notes_on_the_results": {"doubts": ["From either of two starts, a single point for PBEsol's value kept under half the moments of the state that it repeats, so it may be another magnetic state's.", "From either of two starts, a single point for RPBE's value kept under half the moments of the state that it repeats, so it may be another magnetic state's.", "r²SCAN gave the host's atoms at the faces moments of up to 0.73 μB, though the crystal isn't a magnet. It tends to overstate metals' magnetism.", "Even in the plane's own cell, the clean faces are a reconstruction that the search found, and which may need heat to form. Relaxed as they were cut, their work without spin is 1.98 J/m², or 48%, higher.", "In r²SCAN, with or without rVV10, the rigid cut's Ta face has several magnetic orders, and the cuts with and without the guest needn't be in the same one, so those two changes in the rigid work aren't given."]}, "run_times": ["r²SCAN relaxation of the crystal, in VASP (2 atoms): 229 s on 16 vCPUs (AMD EPYC).", "a search of cuts and their faces on the learned potential PET-MAD (10 atoms): 109 s on 16 vCPUs (AMD EPYC).", "r²SCAN relaxation of a slab, in VASP, 2 runs (10 atoms): 263 to 290 s each on 16 vCPUs (AMD EPYC).", "r²SCAN trial of moments, in VASP (10 atoms): 219 s on 16 vCPUs (AMD EPYC).", "r²SCAN relaxation of a slab, from a shake, in VASP (10 atoms): 478 s on 16 vCPUs (AMD EPYC).", "a search of faces in a wider cell on the learned potential PET-MAD (40 atoms): 562 s on 16 vCPUs (AMD EPYC).", "r²SCAN relaxation of a slab, in VASP, 5 runs (40 atoms): 622 to 9,620 s each on 32 vCPUs (AMD EPYC, Intel Xeon).", "r²SCAN trial of moments, in VASP, 9 runs (40 atoms): 761 to 1,871 s each on 32 vCPUs (AMD EPYC, Intel Xeon).", "r²SCAN relaxation of a slab, from a shake, in VASP (40 atoms): 2,639 s on 32 vCPUs (AMD EPYC).", "a search of a guest's sites on the learned potential PET-MAD (40 atoms): 72 s on 16 vCPUs (AMD EPYC).", "r²SCAN single point of the closed cell, in VASP, 3 runs (40 atoms): 424 to 1,835 s each on 32 vCPUs (AMD EPYC).", "r²SCAN single point of a slab, in VASP, 5 runs (40 atoms): 1,896 to 6,478 s each on 32 vCPUs (AMD EPYC, Intel Xeon).", "r²SCAN single point of a partly opened cut, in VASP, 14 runs (40 atoms): 934 to 7,350 s each on 32 vCPUs (AMD EPYC, Intel Xeon).", "PBEsol relaxation of the crystal, in VASP (2 atoms): 56 s on 16 vCPUs (AMD EPYC).", "PBEsol single point of the closed cell, in VASP, 2 runs (40 atoms): 699 to 950 s each on 32 vCPUs (AMD EPYC, Intel Xeon).", "PBEsol single point of a slab, in VASP, 7 runs (40 atoms): 795 to 5,052 s each on 32 vCPUs (AMD EPYC).", "PBEsol single point of a partly opened cut, in VASP, 2 runs (40 atoms): 984 to 2,574 s each on 32 vCPUs (AMD EPYC).", "RPBE relaxation of the crystal, in VASP (2 atoms): 53 s on 16 vCPUs (AMD EPYC).", "RPBE single point of the closed cell, in VASP, 2 runs (40 atoms): 761 to 1,517 s each on 32 vCPUs (AMD EPYC, Intel Xeon).", "RPBE single point of a slab, in VASP, 7 runs (40 atoms): 1,080 to 20,670 s each on 32 vCPUs (AMD EPYC, Intel Xeon).", "RPBE single point of a partly opened cut, in VASP, 2 runs (40 atoms): 906 to 2,283 s each on 32 vCPUs (AMD EPYC, Intel Xeon).", "r²SCAN+rVV10 single point of the closed cell, in VASP, 2 runs (40 atoms): 1,259 to 1,363 s each on 32 vCPUs (AMD EPYC).", "r²SCAN+rVV10 single point of a slab, in VASP, 5 runs (40 atoms): 2,311 to 6,537 s each on 32 vCPUs (AMD EPYC, Intel Xeon).", "r²SCAN+rVV10 single point of a partly opened cut, in VASP, 2 runs (40 atoms): 1,014 to 3,359 s each on 32 vCPUs (Intel Xeon).", "r²SCAN relaxation of the crystal with its guest, in VASP, 4 runs (40 atoms): 1,712 to 2,869 s each on 32 vCPUs (AMD EPYC, Intel Xeon)."]}